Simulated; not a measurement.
{"formula": "CaBi2B4O10", "space_group": "P-1", "property": "orbital make-up of the electronic states", "method": {"name": "r²SCAN, with Löwdin's projections of the states", "program": "our DFT code", "known_error": "In our tests on 61 crystals, our DFT code and VASP agreed within 0.05 eV on a centre and 1 point on a share nine times in ten, but another choice of orbitals often changes a share by 10 to 60% of itself, and typically moves a centre by 0.1 eV, or by 0.3 for an early metal's d and 0.7 for a metal's p."}, "notes": ["Our DFT code projects the states on free atoms' orbitals, made orthogonal by Löwdin's method, and our own script averages over energy, so counts and shares are approximate.", "A shell's centre is the mean energy of the middle 80% of its filled states, over all its element's atoms, and its marks are the means around their 10% and 90% points. Its count includes its share of the bonds, so a formally empty shell has one too.", "What a shell has below the lowest energy that is counted, as in the 2s bands of N, O and F, is left out, so its count can be short.", "Energies are from the valence-band top, and states are counted down to −12 eV, or −17 for Bi 6s. A shell may have gaps between its marks, so its centre is a mean and needn't be a level. Weight in a distant band can pull a mark far out, and the centre too.", "The shares of the highest filled and the lowest empty state are means over any states that are degenerate with them. Those within 0.3 eV can differ, since a flatter band nearby can outweigh that state.", "The rest of the states lies in shells that aren't named, such as most elements' outer s, or in no orbital, as between the atoms. Most metals' empty p shells aren't projected on, so their neighbours' counts and shares take in part of that weight.", "The empty d shell of Ca is projected on for the shares, and not for the counts.", "The d shell of Ca is wide enough to take in part of the neighbours' states, so its weight in the filled states can be too high.", "These states are calculated without spin–orbit coupling, which would split Bi 6p.", "The remaining notes are on the crystal's structure and ground state.", "With spin–orbit coupling a gap in r²SCAN is usually too narrow, so it needn't be nearer the real one than the gap without."], "values": {"filled_shells": {"Bi 6s": {"electrons_per_atom": 1.8, "centre_eV": -7.89, "lower_mark_eV": -9.9, "upper_mark_eV": -0.8}, "Bi 6p": {"electrons_per_atom": 1.3, "centre_eV": -3.49, "lower_mark_eV": -5.8, "upper_mark_eV": -1.1}, "B 2p": {"electrons_per_atom": 1.1, "centre_eV": -5.31, "lower_mark_eV": -8.1, "upper_mark_eV": -2.8}, "O 2p": {"electrons_per_atom": 5.0, "centre_eV": -3.15, "lower_mark_eV": -7.2, "upper_mark_eV": -1.0}}, "shares_within_0.3_eV_of_the_valence_band_top_percent": {"O 2p": 75, "Bi 6s": 16, "Bi 6p": 5, "B 2p": 1, "the rest": 2}, "shares_within_0.3_eV_of_the_conduction_band_bottom_percent": {"Bi 6p": 68, "O 2p": 13, "Ca 3d": 3, "B 2p": 2, "Bi 6s": 1, "the rest": 13}, "shares_of_the_highest_filled_state_percent": {"O 2p": 76, "Bi 6s": 17, "Bi 6p": 4, "the rest": 2}, "shares_of_the_lowest_empty_state_percent": {"Bi 6p": 69, "O 2p": 10, "Ca 3d": 3, "B 2p": 2, "Bi 6s": 1, "the rest": 15}}, "structure": {"cell": {"a": 6.651, "b": 6.867, "c": 9.566, "alpha": 93.68, "beta": 108.69, "gamma": 100.78}, "sites": [["Ca", "2i", 0.0331, 0.3754, 0.1727], ["Bi", "2i", 0.2613, 0.8694, 0.3286], ["Bi", "2i", 0.3059, 0.4689, 0.6002], ["B", "2i", 0.1473, 0.8826, 0.6331], ["B", "2i", 0.204, 0.1786, 0.8309], ["B", "2i", 0.3891, 0.6998, 0.0627], ["B", "2i", 0.4063, 0.2561, 0.1055], ["O", "2i", 0.0652, 0.3056, 0.7518], ["O", "2i", 0.0728, 0.6775, 0.6074], ["O", "2i", 0.1112, 0.9684, 0.7577], ["O", "2i", 0.1967, 0.6522, 0.0814], ["O", "2i", 0.2181, 0.1856, 0.989], ["O", "2i", 0.2453, 0.988, 0.5479], ["O", "2i", 0.3524, 0.6112, 0.4114], ["O", "2i", 0.3945, 0.6946, 0.918], ["O", "2i", 0.4044, 0.2911, 0.2456], ["O", "2i", 0.4214, 0.2443, 0.8199]], "relaxed_in": "r²SCAN", "starting_structure": "a guess, made by putting other elements into another crystal's structure, and relaxing or resizing it with learned potentials"}, "ground_state": {"method": "r²SCAN", "program": "our DFT code", "energy_above_hull_meV_per_atom": 0, "magnetic_order": "none"}, "notes_on_the_results": {"notes": ["The remaining notes are on the crystal's structure and ground state.", "Without spin–orbit coupling, a wide gap in r²SCAN of an oxide of Bi is typically within about 10% of the measured edge of absorption."]}, "run_times": {"this_property": ["Our DFT code, r²SCAN single point with density of states, 2 runs (34 atoms, 48 k-points, 567-point k-mesh for the density of states): 1.7 to 1.9 min each on 16 vCPUs (AMD EPYC).", "Of these, the runs added for the analysis of the shells (methods run: r²SCAN) used 30 vCPU-minutes.", "Of these, the runs added for the analysis of the band edges (methods run: r²SCAN) used 28 vCPU-minutes.", "A calculation may also rest on runs that weren't added for it."]}}